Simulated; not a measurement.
{"series": "Competing phases: a (hkl) superlattice of rutile TiO₂ and SnO₂, with 7 and 1 planes of cations in turn, stress-free", "what_changes": "the layers' plane", "about": "These values are gathered from the members' own records, and the series may have further members that aren't given here. A pair of members is compared in the methods that have both. The methods disagree on it if two put it in opposite orders, each by more than any stated margin, and it's otherwise too close to tell if one is within that margin. Signs are counted likewise. A percentage is null where the mean size is within the margin. Agreement between methods doesn't show that they're right.", "quantities": [{"quantity": "its energy over the compounds into which it could split, in meV per formula unit", "methods_and_checks": ["DFT in VASP at 0 K, in small ordered cells, from structures that the learned potential PET-MAD proposed. Each functional has its own relaxations, but for HSE06, which is on the r²SCAN+rVV10 structures. For such cells it has no check against measurements."], "members": [{"member": "(001)", "r²SCAN+rVV10": 35.0, "PBEsol": 36.1, "LDA": 39.7, "HSE06": 34.3}, {"member": "(100)", "r²SCAN+rVV10": 29.0, "PBEsol": 30.6, "LDA": 32.1, "HSE06": 29.9}], "agreement": {"margin": 1.5, "all methods": {"on_each_member's_sign": {"agree": 2, "disagree": 0}, "on_each_pair's_order": {"agree": 1, "disagree": 0}}, "PBEsol against r²SCAN+rVV10": {"on_each_member's_sign": {"agree": 2, "disagree": 0}, "on_each_pair's_order": {"agree": 1, "disagree": 0}, "mean_difference": 1.35, "mean_absolute_difference_as_percent_of_the_mean_size": 4.2, "mean_absolute_difference_in_changes_between_members_as_percent_of_their_mean_size": 8.3}, "LDA against r²SCAN+rVV10": {"on_each_member's_sign": {"agree": 2, "disagree": 0}, "on_each_pair's_order": {"agree": 1, "disagree": 0}, "mean_difference": 3.9, "mean_absolute_difference_as_percent_of_the_mean_size": 12.2, "mean_absolute_difference_in_changes_between_members_as_percent_of_their_mean_size": 26.7}, "HSE06 against r²SCAN+rVV10": {"on_each_member's_sign": {"agree": 2, "disagree": 0}, "on_each_pair's_order": {"agree": 1, "disagree": 0}, "mean_difference": 0.1, "mean_absolute_difference_as_percent_of_the_mean_size": 2.5, "mean_absolute_difference_in_changes_between_members_as_percent_of_their_mean_size": 26.7}}}]}